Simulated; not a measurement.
{"property": "nucleation of a metal on a surface: a small cluster, flat against heaped", "metal": "Ti", "atoms": 3, "substrate": "graphene", "series": ["Ti clusters on graphene, by the number of atoms", "Clusters of 3 atoms on graphene, by the metal", "Clusters of 3 Ti atoms, by the substrate"], "slab": "It's one free-standing layer. Its cell has 50 atoms.", "method": "Plane-wave PAW DFT in our DFT code, with a dipole correction, a 4×4 k-mesh and 0.05 eV of Gaussian smearing, from which the energies are extrapolated to none. r²SCAN+rVV10 (cutoff 450 eV) chose the structures. PBEsol (420 eV) and rev-vdW-DF2 (420 eV) relaxed those again wherever they give a value, with no wider search. Each of these has its own lattice constant. In our DFT code each final energy had a search for lower electronic states with collinear spins, which doesn't try every magnetic order. There is no spin–orbit, zero-point or thermal term, and no vibrations were calculated. The free atom is in each method's lowest state, which needn't be the real atom's.", "search": "The learned potentials PET-MAD-S v1.6.0 and PET-OMat-S v1.0.0 (with D3) and a third one relaxed 370 random, grown and altered starts, and any that split or came within 4.3 Å of its periodic image was dropped. r²SCAN+rVV10 at 450 eV on a 2×2 k-mesh shifted off Γ began to relax 18 of their low structures, and went on with 7, of which 2 had the full settings. A potential also chose some of the relaxations' steps, but every structure here ends on DFT's own forces (at most 0.06 eV/Å, or 0.08 in the other relaxed methods).", "definitions": "A cluster is heaped if an atom sits on top of others, or stands over 1.2 Å above one and clearly further from the slab, so an upright one counts. Any other is called flat, and can be tilted, puckered or even three-dimensional. Either may be a saddle. One under which a bond of the slab has parted counts apart, as reacted. Reactions, alloying and defects weren't searched for. But for their difference, the energies are of the lower of flat and heaped, and a positive binding is a gain.", "known_errors": "This method missed our own marks against measurements. In r²SCAN+rVV10, dimers' binding on metals had a median error of 47% (0.09 eV; always guessing the measured median gives 34%), too strong in 6 of 14, with the right sign in 10 of 11 changes over 0.1 eV. Lone atoms' binding, nearly all on metals, had a median error of 26% (0.53 eV; always guessing the measured median gives 15%), too strong in 21 of 26, with the right sign in 48 of 62 changes over 0.1 eV. Whether the flat cluster of six is the lower gave the observed wetting in 50 of 59 pairs, and wrongly said 'wets' in 9 and 'does not wet' in 0, while guessing that metals alone are wetted gets 50. No nitride, silica or passivated face was among these. A search of twice the effort from another seed, on 25 random pairs of this sort, ended over 0.1 eV lower for 8 of 129 structures and as much higher for 1 (by at most 1.2 eV, or 11% of that one's binding against free atoms). It found 6 forms that the first hadn't, and missed 3. With a denser mesh (and a metal one layer thicker) or a wider sheet, the binding per atom of 12 clusters of four against free atoms moved by at most 0.09 eV (2%). Heaped less flat moved by at most 0.11 eV (10% of its mean size), but for one case whose new search missed the lowest heap, by 2.0 eV.", "energies_eV": {"heaped less flat, for the whole cluster (positive if flat is lower)": {"r²SCAN+rVV10": 0.85, "PBEsol": 1.22, "rev-vdW-DF2": 0.86}, "binding per atom, against lone adatoms": {"r²SCAN+rVV10": 1.12}, "binding of the last atom, against a lone adatom": {"r²SCAN+rVV10": 1.86}, "energy per atom over the bulk metal": {"r²SCAN+rVV10": 2.28, "PBEsol": 2.22, "rev-vdW-DF2": 2.24}, "binding per atom, against free atoms": {"r²SCAN+rVV10": 2.59, "PBEsol": 3.6, "rev-vdW-DF2": 3.14}}, "agreement_on_the_sign": {"heaped less flat, for the whole cluster (positive if flat is lower)": "all 3 methods agree", "binding per atom, against lone adatoms": "all 3 methods agree"}, "structures_in_r²SCAN+rVV10": {"surface_cell_ang": [[12.27, 0.0], [6.14, 10.63]], "flat": {"shape": "planar", "raised_atoms": 0, "distances_between_neighbours_ang": [2.65, 2.65, 2.65], "each_atom's_nearest_in_the_slab_ang": ["C 2.31, C 2.31, C 2.31, C 2.31, C 2.35, C 2.36", "C 2.30, C 2.32, C 2.33, C 2.34, C 2.35, C 2.40", "C 2.30, C 2.32, C 2.33, C 2.34, C 2.35, C 2.40"], "heights_over_the_clean_slab's_highest_atom_but_H_ang": [1.87, 1.9, 1.9], "largest_move_of_a_slab_atom_but_H_ang": 0.14, "bader_charge_e": 2.22, "atoms'_Hirshfeld_moments_muB": [-1.3, 1.1, 1.1], "moment_of_the_cell_muB": 1.1, "work_function_eV": 3.39, "binding_within_the_cluster_lifted_off_and_frozen_eV": 3.32, "binding_of_that_frozen_cluster_to_the_slab_eV": 4.45, "distance_to_its_periodic_image_ang": 9.6, "atoms_from_its_middle_ang": ["Ti 1.33 0.77 -0.02", "Ti 0.00 -1.53 0.01", "Ti -1.33 0.76 0.01"], "nearest_slab_atoms_ang": ["C -1.23 -0.71 -1.76", "C 0.01 1.44 -1.79", "C 1.25 -0.71 -1.79", "C 1.26 2.15 -1.87", "C 2.49 0.01 -1.87", "C -1.22 -2.15 -1.86", "C -2.47 0.02 -1.86", "C 1.25 -2.15 -1.86", "C -1.24 2.15 -1.86", "C 2.48 1.43 -1.95", "C 0.01 -2.84 -1.94", "C -2.46 1.43 -1.94", "C 0.02 0.01 -1.83", "C -3.69 -0.70 -1.87", "C -2.45 -2.84 -1.87", "C 1.25 3.57 -1.87", "C 3.71 -0.71 -1.87", "C 0.01 -4.27 -1.94", "C -3.69 2.14 -1.94", "C 3.71 2.14 -1.95", "C 2.48 -2.84 -1.87", "C -1.22 3.57 -1.87"]}, "heaped": {"shape": "planar", "raised_atoms": 1, "distances_between_neighbours_ang": [2.44, 2.6, 2.61], "each_atom's_nearest_in_the_slab_ang": ["C 4.17", "C 2.30, C 2.30, C 2.33, C 2.33, C 2.37, C 2.37", "C 2.30, C 2.30, C 2.34, C 2.34, C 2.38, C 2.38"], "heights_over_the_clean_slab's_highest_atom_but_H_ang": [4.15, 1.84, 1.84], "largest_move_of_a_slab_atom_but_H_ang": 0.05, "atoms'_Hirshfeld_moments_muB": [2.4, 1.1, 1.1], "moment_of_the_cell_muB": 5.2, "work_function_eV": 3.14, "binding_within_the_cluster_lifted_off_and_frozen_eV": 3.48, "binding_of_that_frozen_cluster_to_the_slab_eV": 3.44, "distance_to_its_periodic_image_ang": 9.8, "atoms_from_its_middle_ang": ["Ti 0.00 -0.01 1.54", "Ti 0.61 1.06 -0.77", "Ti -0.61 -1.05 -0.77"], "nearest_slab_atoms_ang": ["C -0.62 0.36 -2.58", "C 0.63 -0.36 -2.57", "C -0.62 1.80 -2.61", "C 1.87 0.36 -2.61", "C 0.62 -1.79 -2.61", "C -1.86 -0.36 -2.61", "C 1.86 1.78 -2.65", "C 0.62 2.50 -2.66", "C -1.85 -1.78 -2.66", "C -0.61 -2.50 -2.66", "C -1.85 2.49 -2.59", "C -3.08 0.36 -2.59", "C 3.09 -0.36 -2.58", "C 1.86 -2.49 -2.58"]}}, "lone_adatom": {"binding_against_the_free_atom_eV": {"r²SCAN+rVV10": 1.47}, "in_r²SCAN+rVV10": {"each_atom's_nearest_in_the_slab_ang": ["C 2.36, C 2.36, C 2.36, C 2.36, C 2.36, C 2.36"], "heights_over_the_clean_slab's_highest_atom_but_H_ang": [1.86], "largest_move_of_a_slab_atom_but_H_ang": 0.02, "bader_charge_e": 0.83, "atoms'_Hirshfeld_moments_muB": [2.6], "moment_of_the_cell_muB": 3.2, "work_function_eV": 3.53}}, "free_atom's_unpaired_electrons": {"r²SCAN+rVV10": 4.0, "PBEsol": 4.0, "rev-vdW-DF2": 3.5, "r²SCAN+rVV10 in VASP": 4.0}, "bulk_metal_cohesive_energy_eV": {"r²SCAN+rVV10": 4.87, "PBEsol": 5.82, "rev-vdW-DF2": 5.38}, "clean_slab_in_r²SCAN+rVV10": {"work_function_eV": 4.27}, "other_runs": "Those of the lone adatom, the clean slab and the other references are in this pair's record of two atoms, and each smaller cluster's in its own.", "run_times": ["relaxations with a learned potential, and not DFT, 4 runs (53 atoms): 1 to 9 s each on one shared H100.", "search for a cluster's structures on the learned potential PET-MAD-S v1.6.0 (53 atoms): 230 s on 8 vCPUs (AMD EPYC).", "search for a cluster's structures on the learned potential PET-OMat-S v1.0.0 (53 atoms): 379 s on 8 vCPUs (AMD EPYC).", "r²SCAN+rVV10 points of a first look at a cluster, in our DFT code, 6 runs (53 atoms): 87 to 155 s each on 8 vCPUs (AMD EPYC).", "r²SCAN+rVV10 points of a first look at a cluster (first steps chosen on PET-MAD-S v1.6.0, corrected to them), in our DFT code, 3 runs (53 atoms): 123 to 183 s each on 8 vCPUs (AMD EPYC).", "r²SCAN+rVV10 points of a first look at a cluster (first steps chosen on PET-OMat-S v1.0.0, corrected to them), in our DFT code, 9 runs (53 atoms): 98 to 176 s each on 8 vCPUs (AMD EPYC).", "r²SCAN+rVV10 points that relax a cluster (first steps chosen on PET-OMat-S v1.0.0, corrected to them), in our DFT code, 3 runs (53 atoms): 118 to 218 s each on 8 vCPUs (AMD EPYC).", "r²SCAN+rVV10 points that relax a cluster, in our DFT code, 2 runs (53 atoms): 196 to 206 s each on 8 vCPUs (AMD EPYC, Intel Xeon).", "r²SCAN+rVV10 points that relax a cluster (first steps chosen on PET-MAD-S v1.6.0, corrected to them), in our DFT code, 2 runs (53 atoms): 92 to 126 s each on 8 vCPUs (AMD EPYC, Intel Xeon).", "r²SCAN+rVV10 points that relax a cluster, with the search for lower states, in our DFT code (53 atoms): 531 s on 16 vCPUs (AMD EPYC).", "r²SCAN+rVV10 points that relax a cluster, with the search for lower states (first steps chosen on PET-MAD-S v1.6.0, corrected to them), in our DFT code (53 atoms): 608 s on 16 vCPUs (AMD EPYC).", "PBEsol points that relax a cluster, with the search for lower states, in our DFT code (53 atoms): 706 s on 16 vCPUs (Intel Xeon).", "rev-vdW-DF2 points that relax a cluster, with the search for lower states, in our DFT code (53 atoms): 443 s on 16 vCPUs (AMD EPYC).", "r²SCAN+rVV10 single points of a cluster lifted off its slab, with the search for lower states, in our DFT code, 2 runs (3 atoms): 415 to 426 s each on 8 vCPUs (AMD EPYC).", "PBEsol points that relax a cluster, with the search for lower states (first steps chosen on PET-MAD-S v1.6.0, corrected to them), in our DFT code (53 atoms): 272 s on 16 vCPUs (Intel Xeon).", "rev-vdW-DF2 points that relax a cluster, with the search for lower states (first steps chosen on PET-MAD-S v1.6.0, corrected to them), in our DFT code (53 atoms): 371 s on 16 vCPUs (Intel Xeon)."]}